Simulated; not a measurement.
{"material": "I4/mcm CsN₃(101) on Pna2₁ ZnGeN₂(100)", "family": "junctions of semiconductors and insulators", "design": {"substrate": "ZnGeN2", "film": "CsN3", "fit": 1}, "method": "One abrupt interface between two stoichiometric slabs in vacuum, at 0 K, with the film strained to the substrate. Each crystal was relaxed beforehand in r²SCAN+rVV10 in VASP. The learned potential PET-MAD ranked its faces and endings, and with D3 chose the arrangement, and but for a ferromagnet set the film's thinning and inner displacements and each slab's far face, which DFT holds as they are. r²SCAN+rVV10 in our DFT code (PAW, 480 eV, dipole correction) relaxed up to 6 Å on each side of the interface, and the same atoms of each slab alone, for up to three pairs of endings. The values are those of the pair with the highest work of separation less what its two cuts cost in the potential. Band edges are those of the unstrained bulk crystals in HSE06, plus any spin–orbit shift from r²SCAN in VASP, lined up by the atoms' potentials in each slab's middle, and followed to the interface along any field there.", "check_against_measurements": {"summary": "The valence offsets were compared with published measurements on 103 pairs, whatever face was measured, and the conduction offsets on 40, many of them derived from measured gaps. They were 0.91 and 0.93 eV off (root mean square). Half of the valence offsets were within 0.38 eV, but 19 missed by over 1 eV, and the worst by 3.9 eV. Sorted afterwards, those with a face that is said to be made neutral by a partly filled plane, or with a warning of a field, did no better than predicting no change, and those with a gap of over 6 eV were about 1.2 eV off. The work and the dipole are unchecked. About a fifth of the library was added after this comparison: most of its magnets, ordered alloys and semimetals, every crystal of over 24 atoms, and those with Pr, Nd or a noble gas.", "properties": {"valence offset": {"bar": "missed, with a mean error in a change of 0.92 eV, against a bar of 0.35 and 1.76 for predicting no change", "least_change_taken_as_resolved": "0.95 eV"}, "conduction offset": {"bar": "missed, with a mean error in a change of 0.70 eV, against a bar of 0.35 and 1.42 for predicting no change", "least_change_taken_as_resolved": "0.95 eV"}}}, "known_limit": "Where a line on other endings gives only their values, their warnings weren't printed. Such an ending may have a field, charge in its bands, next to no gap or rearranged atoms, as about half of those in a test of junctions did. Our DFT code often warns that a k-mesh, which is shifted off Γ, lacks the crystal's symmetry. For 107 bulk crystals with that warning, the HSE06 gaps were within 0.1 eV of VASP's. Its effect on the slabs is untested.", "warnings": ["CsN₃'s bare levels, and so the dipole, are those of its partly filled plane, and may be far from a real surface's.", "Nothing tests whether the two crystals would react, or whether this interface could be grown. Other faces, endings or oxygen contents can give very different values."], "caution": "Some of these results are doubtful; see the notes after them.", "substrate": {"formula": "ZnGeN2", "space_group": "Pna2_1", "lattice_lengths_A": [5.439, 6.42, 5.182], "face": "(100)", "cells_in_the_ending": 1, "outer_planes_before_relaxing": "ZnGeN₂, ZnGeN₂ at 1.0 Å, ZnGeN₂ at 2.8 Å", "hse06_gap_eV": 3.26, "spin_orbit_coupling_included": true, "bare_ionisation_energy_eV": 6.77, "bare_electron_affinity_eV": 3.5}, "film": {"formula": "CsN3", "space_group": "I4/mcm", "lattice_lengths_A": [6.496, 6.496, 7.977], "face": "(101)", "cells_in_the_ending": 2, "outer_planes_before_relaxing": "N, N at 0.6 Å, N at 1.3 Å, Cs₂ at 1.9 Å", "hse06_gap_eV": 5.4, "spin_orbit_coupling_included": true, "bare_ionisation_energy_eV": 6.19, "bare_electron_affinity_eV": 0.79}, "fit": "2 cells of CsN₃(101) on 2 of ZnGeN₂(100), with [010] along [010], in 66.5 Å² and 176 atoms; the film is strained by +0.7% and −1.2% in the plane and +0.9% along its normal", "values": {"valence_offset_eV": -0.25, "conduction_offset_eV": 1.88, "work_of_separation_J_per_m2": 0.73, "shortest_distance_across_A": 1.97, "interface_dipole_eV": -0.83, "alignment": "straddling (type I), with the lower conduction edge in ZnGeN₂ and the higher valence edge in ZnGeN₂"}, "standard_errors": {"valence_offset_eV": 0.32, "conduction_offset_eV": 0.32, "interface_dipole_eV": 0.79, "shortest_distance_across_A": 0.02}, "definitions": {"valence_offset_eV": "The film's valence edge less the substrate's.", "conduction_offset_eV": "The film's conduction edge less the substrate's.", "work_of_separation_J_per_m2": "The energy to part the interface into two relaxed slabs, with the film still strained.", "shortest_distance_across_A": "The shortest distance between an atom of the substrate and one of the film.", "interface_dipole_eV": "How far joining raises the film's levels against the substrate's, from where a common vacuum level puts them.", "standard_errors": "Rough allowances for tied endings, a field in a slab or charge in r²SCAN's bands. They aren't statistical, and leave out the method's own error."}, "search": ["the learned potential PET-MAD, with D3's dispersion, relaxed 64 placings of 2 pairs of endings, and has a work of separation of 0.74 J/m² for this one", "ZnGeN₂ ends, before relaxing and in one cell of its face, in ZnGeN₂, ZnGeN₂ at 1.0 Å, ZnGeN₂ at 2.8 Å", "CsN₃(101) is made neutral by a partly filled outer plane, and ends, before relaxing and in 2 cells of its face, in N, N at 0.6 Å, N at 1.3 Å, Cs₂ at 1.9 Å"], "other_endings": ["in the same DFT with CsN₃ ending in Cs, N₂ at 0.6 Å, N₂ at 1.3 Å, N₂ at 1.9 Å, which ranks 0.00 J/m² behind: valence offset −0.89 eV, conduction offset +1.25 eV, dipole −2.41 eV and work of separation 0.72 J/m²", "another pair of endings ties with the first, in this ranking or in the potential's alone, so its values could have come first"], "bonding": "shortest distance across 1.97 Å (N–Ge, the film's atom first); contacts within 1.17 times their covalent radii and 0.7 Å of both atoms' shortest: N–Ge 1.5 per nm² at 1.97 Å, Cs–N 6.0 per nm² at 3.14–3.45 Å, Cs–Zn 1.5 per nm² at 3.66 Å, Cs–Ge 1.5 per nm² at 3.75 Å", "structure": {"cell_A": [[0.0, 6.42, 0.0], [-10.364, 0.0, 0.0], [0.0, 0.0, 53.76]], "symbols": "N Zn Ge N N Ge Zn N N Zn Ge N N Ge Zn N N Zn Ge N N Ge Zn N N Zn Ge N N Ge Zn N N Zn Ge N N Ge Zn N N Zn Ge N N Ge Zn N N Zn Ge N N Ge Zn N N Zn Ge N N Ge Zn N N Zn Ge N N Ge Zn N N Zn Ge N N Ge Zn N N Zn Ge N N Ge Zn N N Zn Ge N N Ge Zn N N Zn Ge N N Ge Zn N N Zn Ge N N Ge Zn N N N N Cs Cs N N N N N N Cs Cs N N N N N N Cs Cs N N N N N N Cs Cs N N N N N N Cs Cs N N N N N N Cs Cs N N N N N N Cs Cs N N N N N N Cs Cs N N N", "substrate_atoms": 112, "positions_from_the_learned_potential_A": [[-4.63, 5.56, 6.82], [-2.77, 5.64, 7.11], [-2.71, 2.46, 7.31], [-4.45, 2.5, 7.08], [-1.83, 3.98, 7.66], [-10.32, 4.11, 7.7], [-5.18, 0.76, 7.71], [-2.01, 0.9, 7.91], [-4.64, 4.1, 9.55], [-2.61, 4.03, 9.7], [-2.6, 0.79, 9.73], [-4.45, 0.71, 9.75], [-1.85, 5.7, 10.46], [-10.34, 5.6, 10.5], [-5.17, 2.41, 10.53], [-2.03, 2.32, 10.62], [-4.62, 5.52, 12.28], [-2.59, 5.62, 12.36], [-2.59, 2.41, 12.4], [-4.45, 2.5, 12.45], [-1.86, 3.92, 13.17], [-0.0, 4.01, 13.23], [-5.18, 0.8, 13.27], [-2.03, 0.9, 13.34], [-4.62, 4.11, 15.0], [-2.59, 4.01, 15.08], [-2.59, 0.8, 15.12], [-4.45, 0.71, 15.17], [-1.86, 5.71, 15.89], [-0.0, 5.62, 15.95], [-5.18, 2.41, 15.99], [-2.03, 2.31, 16.06], [-4.62, 5.52, 17.72], [-2.59, 5.62, 17.8], [-2.59, 2.41, 17.84], [-4.45, 2.5, 17.89], [-1.86, 3.92, 18.61], [-0.0, 4.01, 18.67], [-5.18, 0.8, 18.71], [-2.03, 0.9, 18.78], [-4.62, 4.1, 20.44], [-2.59, 4.01, 20.53], [-2.59, 0.81, 20.56], [-4.45, 0.71, 20.61], [-1.86, 5.71, 21.33], [-0.01, 5.64, 21.32], [-5.19, 2.41, 21.41], [-2.04, 2.33, 21.51], [-4.61, 5.52, 23.15], [-2.61, 5.67, 23.35], [-2.59, 2.32, 23.34], [-4.45, 2.47, 23.37], [-1.86, 3.91, 24.02], [-0.13, 3.96, 23.71], [-5.36, 0.81, 23.95], [-2.03, 0.87, 24.25], [-9.81, 5.56, 6.82], [-7.95, 5.64, 7.11], [-7.89, 2.46, 7.31], [-9.63, 2.5, 7.08], [-7.01, 3.98, 7.66], [-5.14, 4.11, 7.7], [-10.36, 0.76, 7.71], [-7.19, 0.9, 7.91], [-9.82, 4.1, 9.55], [-7.79, 4.03, 9.7], [-7.78, 0.79, 9.73], [-9.63, 0.71, 9.75], [-7.03, 5.7, 10.46], [-5.16, 5.6, 10.5], [-10.35, 2.41, 10.53], [-7.21, 2.32, 10.62], [-9.8, 5.52, 12.28], [-7.77, 5.62, 12.36], [-7.77, 2.41, 12.4], [-9.63, 2.5, 12.45], [-7.04, 3.92, 13.17], [-5.18, 4.01, 13.23], [-10.36, 0.8, 13.27], [-7.21, 0.9, 13.34], [-9.8, 4.11, 15.0], [-7.77, 4.01, 15.08], [-7.77, 0.8, 15.12], [-9.63, 0.71, 15.17], [-7.04, 5.71, 15.89], [-5.18, 5.62, 15.95], [-10.36, 2.41, 15.99], [-7.21, 2.31, 16.06], [-9.8, 5.52, 17.72], [-7.77, 5.62, 17.8], [-7.77, 2.41, 17.84], [-9.63, 2.5, 17.89], [-7.04, 3.92, 18.61], [-5.18, 4.01, 18.67], [-10.36, 0.8, 18.71], [-7.21, 0.9, 18.78], [-9.8, 4.11, 20.45], [-7.75, 4.0, 20.54], [-7.74, 0.82, 20.57], [-9.61, 0.72, 20.6], [-7.03, 5.71, 21.32], [-5.18, 5.62, 21.37], [-0.02, 2.39, 21.36], [-7.23, 2.32, 21.52], [-9.78, 5.52, 23.14], [-7.74, 5.63, 23.29], [-7.71, 2.34, 23.38], [-9.6, 2.44, 23.4], [-7.05, 3.92, 24.04], [-5.25, 3.99, 23.98], [-0.18, 0.78, 23.93], [-7.24, 0.84, 24.25], [-4.21, 3.49, 46.94], [-4.11, 2.65, 46.14], [-3.99, 1.8, 45.32], [-0.98, 2.57, 45.09], [-5.74, 5.71, 45.21], [-8.24, 1.62, 44.34], [-2.91, 4.92, 44.0], [-7.69, 2.48, 43.77], [-2.29, 5.8, 43.54], [-7.14, 3.35, 43.18], [-1.66, 0.26, 43.07], [-9.07, 5.78, 42.27], [-4.01, 2.53, 42.32], [-0.65, 3.29, 41.98], [-5.91, 0.05, 42.0], [-5.78, 5.7, 41.12], [-0.56, 2.5, 41.11], [-5.66, 4.94, 40.23], [-0.48, 1.73, 40.23], [-2.01, 5.55, 39.93], [-7.19, 2.34, 39.93], [-9.09, 4.81, 39.28], [-3.91, 1.6, 39.28], [-8.71, 5.69, 38.59], [-3.53, 2.48, 38.59], [-8.33, 0.16, 37.9], [-3.15, 3.37, 37.9], [-10.23, 2.62, 37.27], [-5.04, 5.83, 37.27], [-1.38, 0.02, 36.96], [-6.56, 3.23, 36.96], [-6.64, 2.48, 36.05], [-1.46, 5.69, 36.05], [-6.71, 1.73, 35.15], [-1.53, 4.94, 35.15], [-3.06, 2.34, 34.85], [-8.24, 5.55, 34.85], [-10.14, 1.6, 34.2], [-4.96, 4.81, 34.2], [-9.76, 2.48, 33.51], [-4.58, 5.69, 33.51], [-9.38, 3.37, 32.82], [-4.2, 0.16, 32.82], [-0.91, 5.83, 32.18], [-6.09, 2.62, 32.18], [-2.98, 3.4, 31.75], [-8.15, 0.13, 31.71], [-7.77, 5.74, 30.95], [-2.51, 2.58, 31.05], [-7.38, 4.92, 30.2], [-2.05, 1.74, 30.36], [-4.22, 5.84, 29.77], [-9.45, 2.54, 29.75], [-1.2, 4.91, 28.95], [-6.68, 1.58, 28.83], [-0.63, 5.78, 28.38], [-5.73, 2.27, 28.84], [-0.06, 0.22, 27.82], [-4.77, 2.94, 28.88], [-2.26, 2.43, 27.07], [-7.58, 5.69, 26.97], [-4.35, 0.05, 26.54], [-4.45, 5.39, 26.17], [-4.59, 4.25, 25.82]], "relaxed_positions_A": [[-4.63, 5.56, 6.82], [-2.77, 5.64, 7.11], [-2.71, 2.46, 7.31], [-4.45, 2.5, 7.08], [-1.83, 3.98, 7.66], [-10.32, 4.11, 7.7], [-5.18, 0.76, 7.71], [-2.01, 0.9, 7.91], [-4.64, 4.1, 9.55], [-2.61, 4.03, 9.7], [-2.6, 0.79, 9.73], [-4.45, 0.71, 9.75], [-1.85, 5.7, 10.46], [-10.34, 5.6, 10.5], [-5.17, 2.41, 10.53], [-2.03, 2.32, 10.62], [-4.62, 5.52, 12.28], [-2.59, 5.62, 12.36], [-2.59, 2.41, 12.4], [-4.45, 2.5, 12.45], [-1.86, 3.92, 13.17], [-0.0, 4.01, 13.23], [-5.18, 0.8, 13.27], [-2.03, 0.9, 13.34], [-4.62, 4.11, 15.0], [-2.59, 4.01, 15.08], [-2.59, 0.8, 15.12], [-4.45, 0.71, 15.17], [-1.86, 5.71, 15.89], [-0.0, 5.62, 15.95], [-5.18, 2.41, 15.99], [-2.03, 2.31, 16.06], [-4.62, 5.52, 17.72], [-2.59, 5.62, 17.8], [-2.59, 2.41, 17.84], [-4.45, 2.5, 17.89], [-1.86, 3.92, 18.61], [-0.0, 4.01, 18.67], [-5.18, 0.8, 18.71], [-2.03, 0.9, 18.78], [-4.62, 4.1, 20.44], [-2.59, 4.01, 20.54], [-2.59, 0.81, 20.56], [-4.45, 0.71, 20.61], [-1.86, 5.71, 21.33], [-0.01, 5.63, 21.33], [-5.19, 2.41, 21.41], [-2.04, 2.32, 21.51], [-4.61, 5.51, 23.15], [-2.61, 5.67, 23.35], [-2.58, 2.32, 23.35], [-4.44, 2.47, 23.36], [-1.86, 3.92, 24.01], [-0.12, 3.96, 23.73], [-5.34, 0.8, 23.96], [-2.04, 0.87, 24.27], [-9.81, 5.56, 6.82], [-7.95, 5.64, 7.11], [-7.89, 2.46, 7.31], [-9.63, 2.5, 7.08], [-7.01, 3.98, 7.66], [-5.14, 4.11, 7.7], [-10.36, 0.76, 7.71], [-7.19, 0.9, 7.91], [-9.82, 4.1, 9.55], [-7.79, 4.03, 9.7], [-7.78, 0.79, 9.73], [-9.63, 0.71, 9.75], [-7.03, 5.7, 10.46], [-5.16, 5.6, 10.5], [-10.35, 2.41, 10.53], [-7.21, 2.32, 10.62], [-9.8, 5.52, 12.28], [-7.77, 5.62, 12.36], [-7.77, 2.41, 12.4], [-9.63, 2.5, 12.45], [-7.04, 3.92, 13.17], [-5.18, 4.01, 13.23], [-10.36, 0.8, 13.27], [-7.21, 0.9, 13.34], [-9.8, 4.11, 15.0], [-7.77, 4.01, 15.08], [-7.77, 0.8, 15.12], [-9.63, 0.71, 15.17], [-7.04, 5.71, 15.89], [-5.18, 5.62, 15.95], [-10.36, 2.41, 15.99], [-7.21, 2.31, 16.06], [-9.8, 5.52, 17.72], [-7.77, 5.62, 17.8], [-7.77, 2.41, 17.84], [-9.63, 2.5, 17.89], [-7.04, 3.92, 18.61], [-5.18, 4.01, 18.67], [-10.36, 0.8, 18.71], [-7.21, 0.9, 18.78], [-9.8, 4.11, 20.45], [-7.75, 4.0, 20.54], [-7.74, 0.82, 20.57], [-9.62, 0.72, 20.61], [-7.04, 5.71, 21.31], [-5.18, 5.62, 21.37], [-0.02, 2.39, 21.36], [-7.22, 2.32, 21.52], [-9.77, 5.51, 23.14], [-7.73, 5.63, 23.29], [-7.71, 2.33, 23.38], [-9.6, 2.44, 23.39], [-7.04, 3.92, 24.04], [-5.25, 3.99, 23.98], [-0.17, 0.77, 23.94], [-7.23, 0.84, 24.27], [-4.24, 3.52, 46.89], [-4.14, 2.68, 46.08], [-4.02, 1.83, 45.26], [-1.01, 2.6, 45.04], [-5.76, 5.74, 45.16], [-8.27, 1.65, 44.29], [-2.94, 4.95, 43.94], [-7.72, 2.51, 43.71], [-2.32, 5.83, 43.49], [-7.17, 3.38, 43.13], [-1.68, 0.29, 43.02], [-9.1, 5.81, 42.22], [-4.04, 2.56, 42.27], [-0.68, 3.31, 41.93], [-5.94, 0.07, 41.95], [-5.81, 5.72, 41.07], [-0.59, 2.53, 41.06], [-5.69, 4.96, 40.18], [-0.51, 1.75, 40.18], [-2.04, 5.57, 39.88], [-7.22, 2.36, 39.88], [-9.12, 4.83, 39.23], [-3.94, 1.62, 39.23], [-8.74, 5.72, 38.54], [-3.56, 2.51, 38.54], [-8.36, 0.18, 37.85], [-3.18, 3.39, 37.85], [-10.25, 2.64, 37.21], [-5.07, 5.85, 37.21], [-1.41, 0.04, 36.91], [-6.59, 3.25, 36.91], [-6.67, 2.5, 36.0], [-1.48, 5.71, 36.0], [-6.74, 1.75, 35.09], [-1.56, 4.96, 35.09], [-3.08, 2.36, 34.8], [-8.27, 5.57, 34.8], [-10.17, 1.62, 34.15], [-4.98, 4.83, 34.15], [-9.79, 2.51, 33.46], [-4.61, 5.72, 33.46], [-9.41, 3.39, 32.77], [-4.23, 0.18, 32.77], [-0.94, 5.85, 32.13], [-6.12, 2.64, 32.13], [-2.98, 3.41, 31.74], [-8.15, 0.14, 31.69], [-7.78, 5.75, 30.93], [-2.52, 2.58, 31.04], [-7.4, 4.93, 30.17], [-2.06, 1.75, 30.34], [-4.23, 5.84, 29.76], [-9.45, 2.53, 29.74], [-1.18, 4.92, 28.91], [-6.69, 1.56, 28.8], [-0.61, 5.78, 28.34], [-5.74, 2.27, 28.82], [-0.04, 0.22, 27.77], [-4.79, 2.95, 28.87], [-2.27, 2.41, 27.09], [-7.59, 5.66, 26.95], [-4.36, 0.05, 26.54], [-4.45, 5.39, 26.17], [-4.58, 4.25, 25.81]], "largest_force_eV_per_A": 0.069}, "notes_on_the_results": {"warnings": ["The slab of CsN₃ carries a field, by which its levels are put 0.13 eV higher at the interface than in its middle. The values are less sure for that.", "The interface has rearranged, moving an atom of N in CsN₃ by 1.5 Å. The work includes that, and another search could end elsewhere."]}, "run_times": ["structure search with the learned potential PET-MAD and D3 (176 atoms): 918 s on 16 vCPUs (AMD EPYC).", "r²SCAN+rVV10 potentials and edges of a bulk crystal in our DFT code, 2 runs (8 to 16 atoms): 6 to 10 s each on 16 vCPUs (AMD EPYC).", "HSE06 band edges of a bulk crystal in our DFT code, 2 runs (8 to 16 atoms): 7 to 16 s each on 16 vCPUs (AMD EPYC).", "r²SCAN+rVV10 relaxation of a slab in our DFT code, 5 runs (64 to 176 atoms): 50 to 478 s each on 16 vCPUs (AMD EPYC, Intel Xeon).", "r²SCAN+rVV10 single point of a slab in our DFT code, 5 runs (64 to 176 atoms): 20 to 220 s each on 16 vCPUs (AMD EPYC, Intel Xeon)."]}